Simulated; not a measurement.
{"material": "Pmc2₁ AlInN₂(110) [wurtzite (10-10)] on P-1 HfZrO₄(101) [baddeleyite (-101)]", "family": "junctions of semiconductors and insulators", "design": {"substrate": "HfZrO4", "film": "AlInN2", "fit": 1}, "method": "One abrupt interface between two stoichiometric slabs in vacuum, at 0 K, with the film strained to the substrate. Indices are on the axes of each space group's standard setting. Each crystal was relaxed beforehand in r²SCAN+rVV10 in VASP. The learned potential PET-MAD ranked its faces and endings, and with D3 chose the arrangement, and but for magnetic metals and some other magnets set the film's thinning and inner displacements and each slab's far face, which DFT holds as they are. r²SCAN+rVV10 in our DFT code (PAW, 480 eV, dipole correction) relaxed up to 6 Å on each side of the interface, and the same atoms of each slab alone, for up to three pairs of endings. The values are those of the pair with the highest work of separation less the cost of its two cuts, which is the potential's less what the bare slabs gain in DFT. Band edges are those of the unstrained bulk crystals in HSE06, plus any spin–orbit shift from r²SCAN in VASP, lined up by the atoms' potentials in each slab's middle, and followed to the interface along any field there.", "check_against_measurements": {"summary": "The valence offsets were compared with published measurements on 103 pairs, whatever face was measured, and the conduction offsets on 40, many of them derived from measured gaps. They were 0.91 and 0.93 eV off (root mean square). Half of the valence offsets were within 0.38 eV, but 19 missed by over 1 eV, and the worst by 3.9 eV. Sorted afterwards, those with a face that is said to be made neutral by a partly filled plane, or with a warning of a field, did no better than predicting no change, and those with a gap of over 6 eV were about 1.2 eV off. The work and the dipole are unchecked. About a fifth of the library was added after this comparison: most of its magnets, ordered alloys and semimetals, every crystal of over 24 atoms, and those with Pr, Nd or a noble gas.", "properties": {"valence offset": {"bar": "missed, with a mean error in a change of 0.92 eV, against a bar of 0.35 and 1.76 for predicting no change", "least_change_taken_as_resolved": "0.95 eV"}, "conduction offset": {"bar": "missed, with a mean error in a change of 0.70 eV, against a bar of 0.35 and 1.42 for predicting no change", "least_change_taken_as_resolved": "0.95 eV"}}}, "warnings": ["Under this face, HfZrO₄'s ordered cell has planes with unlike shares of Hf and Zr, where a random alloy's are alike. So its bare levels and the values belong to this ordering and ending, and needn't be the alloy's.", "HfZrO₄ is a small ordered cell, which stands for a crystal whose mixed atoms are usually disordered. Its gap and band edges may differ from a random one's by a few tenths of an eV.", "AlInN₂ is a small ordered cell, which stands for a crystal whose mixed atoms are usually disordered. Its gap and band edges may differ from a random one's by a few tenths of an eV.", "Nothing tests how far the two crystals would react in time, or whether this interface could be grown. Other faces, endings or oxygen contents can give very different values."], "caution": "Some of these results are doubtful; see the notes after them.", "substrate": {"formula": "HfZrO4", "space_group": "P-1", "lattice_lengths_A": [5.118, 5.194, 5.295], "face": "(101)", "cells_in_the_ending": 1, "outer_planes_before_relaxing": "O, HfO at 0.7 Å, HfO at 1.1 Å, O₂ at 1.9 Å (the cut goes through a plane of O₂, and leaves it partly filled, with O)", "on_the_relaxed_bare_face": "each element's outermost atom lies at a depth of 0.0 Å for O, 1.0 Å for Hf and 2.6 Å for Zr", "hse06_gap_eV": 5.37, "r2scan_rvv10_gap_without_spin_orbit_coupling_eV": 4.29, "spin_orbit_coupling_included": true, "bare_ionisation_energy_eV": 7.6, "bare_electron_affinity_eV": 2.23}, "film": {"formula": "AlInN2", "space_group": "Pmc2_1", "lattice_lengths_A": [3.288, 5.762, 5.368], "face": "(110)", "cells_in_the_ending": 1, "outer_planes_before_relaxing": "AlInN₂, AlInN₂ at 1.0 Å, AlInN₂ at 2.9 Å", "on_the_relaxed_bare_face": "each element's outermost atom lies at a depth of 0.0 Å for N, 0.0 Å for In and 0.3 Å for Al", "note": "The lattice lengths are the unstrained crystal's, and the bare levels the strained film's.", "hse06_gap_eV": 2.51, "r2scan_rvv10_gap_without_spin_orbit_coupling_eV": 1.75, "spin_orbit_coupling_included": true, "bare_ionisation_energy_eV": 6.06, "bare_electron_affinity_eV": 3.54}, "fit": "1 cell of AlInN₂(110) on 1 of HfZrO₄(101), with [001] along [010], in 35.0 Å² and 116 atoms; the film is strained by +1.6% and −3.2% in the plane and +0.6% along its normal", "values": {"valence_offset_eV": 1.01, "conduction_offset_eV": -1.85, "work_of_separation_J_per_m2": 2.42, "shortest_distance_across_A": 1.8, "interface_dipole_eV": -0.53, "alignment": "straddling (type I), with the lower conduction edge in AlInN₂ and the higher valence edge in AlInN₂"}, "standard_errors": {}, "definitions": {"valence_offset_eV": "The film's valence edge less the substrate's.", "conduction_offset_eV": "The film's conduction edge less the substrate's.", "work_of_separation_J_per_m2": "The energy to part the interface into two relaxed slabs, with the film still strained.", "shortest_distance_across_A": "The shortest distance between an atom of the substrate and one of the film.", "interface_dipole_eV": "How far joining raises the film's levels against the substrate's, from where a common vacuum level puts them."}, "search": ["the learned potential PET-MAD, with D3's dispersion, relaxed 64 placings of 2 pairs of endings, and has a work of separation of 2.39 J/m² for this one", "HfZrO₄ ends, before relaxing and in one cell of its face, in O, HfO at 0.7 Å, HfO at 1.1 Å, O₂ at 1.9 Å (the cut goes through a plane of O₂, and leaves it partly filled, with O)", "AlInN₂ ends, before relaxing and in one cell of its face, in AlInN₂, AlInN₂ at 1.0 Å, AlInN₂ at 2.9 Å", "HfZrO₄'s indices are on its ordered cell's axes, and its (101) is the (-101) face of its parent baddeleyite", "AlInN₂'s indices are on its ordered cell's axes, and its (110) is the (10-10) face of its parent wurtzite"], "other_endings": ["in the same DFT with HfZrO₄ ending in O, ZrO at 0.7 Å, ZrO at 1.1 Å, O₂ at 1.9 Å (the cut goes through a plane of O₂, and leaves it partly filled, with O), which ranks 0.15 J/m² behind: valence offset +1.24 eV, conduction offset −1.61 eV, dipole −0.17 eV and work of separation 2.27 J/m², with a bare ionisation energy of 7.47 eV for HfZrO₄ and Al–O nearest across (its joined cell's furthest atom, of O, moved 0.51 Å)"], "bonding": "shortest distance across 1.80 Å (Al–O, the film's atom first); contacts within 1.17 times their covalent radii and 0.7 Å of both atoms' shortest: Al–O 2.9 per nm² at 1.80 Å, N–Hf 5.7 per nm² at 2.13–2.20 Å", "structure": {"cell_A": [[5.194, 0.0, 0.0], [0.001, 6.738, 0.0], [0.0, 0.0, 53.76]], "symbols": "O Zr O O Zr O O Hf O O Hf O O Zr O O Zr O O Hf O O Hf O O Zr O O Zr O O Hf O O Hf O O Zr O O Zr O O Hf O O Hf O O Zr O O Zr O O Hf O O Hf O N In Al N N Al In N N In Al N N Al In N N In Al N N Al In N N In Al N N Al In N N In Al N N Al In N N In Al N N Al In N N In Al N N Al In N", "substrate_atoms": 60, "positions_from_the_learned_potential_A": [[4.85, 0.86, 7.34], [5.08, 5.8, 8.29], [4.02, 3.84, 8.27], [1.3, 4.19, 8.48], [0.15, 2.32, 8.67], [1.01, 0.34, 9.33], [3.56, 6.02, 9.52], [2.81, 4.04, 9.96], [3.92, 2.04, 10.17], [1.41, 2.52, 10.5], [2.45, 0.57, 10.71], [1.79, 5.34, 11.24], [4.36, 4.21, 11.43], [5.02, 2.32, 12.1], [3.99, 0.32, 12.25], [1.32, 0.79, 12.5], [0.27, 5.52, 12.6], [0.92, 3.59, 13.27], [3.5, 2.49, 13.46], [2.85, 0.53, 14.08], [3.89, 5.29, 14.22], [1.4, 5.77, 14.48], [2.43, 3.79, 14.63], [1.78, 1.84, 15.24], [4.37, 0.73, 15.43], [5.01, 5.52, 16.07], [3.96, 3.54, 16.21], [1.31, 4.02, 16.46], [0.26, 2.03, 16.6], [0.9, 0.09, 17.24], [3.49, 5.72, 17.43], [2.84, 3.77, 18.04], [3.88, 1.78, 18.19], [1.38, 2.27, 18.45], [2.42, 0.28, 18.59], [1.77, 5.07, 19.21], [4.35, 3.96, 19.4], [5.0, 2.02, 20.04], [3.95, 0.03, 20.18], [1.3, 0.51, 20.42], [0.25, 5.27, 20.56], [0.89, 3.32, 21.21], [3.48, 2.21, 21.4], [2.81, 0.27, 22.02], [3.87, 5.03, 22.18], [1.35, 5.51, 22.42], [2.4, 3.52, 22.57], [1.7, 1.58, 23.13], [4.22, 0.42, 23.49], [4.99, 5.24, 24.04], [3.9, 3.35, 24.19], [1.29, 3.76, 24.38], [0.21, 1.81, 24.54], [0.96, 6.57, 25.08], [3.64, 5.38, 25.7], [2.72, 3.51, 26.12], [3.91, 1.62, 26.06], [1.37, 1.96, 26.3], [2.54, 0.21, 26.31], [1.21, 4.6, 27.02], [0.47, 1.85, 46.38], [2.52, 1.92, 46.38], [2.46, 5.35, 46.09], [0.74, 5.51, 46.42], [3.34, 0.14, 45.64], [0.02, 0.23, 45.58], [0.04, 3.74, 45.59], [3.08, 3.75, 45.41], [0.43, 0.18, 43.65], [2.6, 0.3, 43.58], [2.56, 3.7, 43.53], [0.71, 3.84, 43.52], [3.3, 5.22, 42.76], [5.17, 5.34, 42.67], [0.02, 2.05, 42.64], [3.05, 2.13, 42.57], [0.43, 5.29, 40.81], [2.59, 5.37, 40.77], [2.56, 2.06, 40.7], [0.71, 2.18, 40.62], [3.3, 3.58, 39.88], [5.16, 3.7, 39.81], [5.19, 0.38, 39.73], [3.02, 0.46, 39.7], [0.43, 3.64, 37.93], [2.59, 3.72, 37.89], [2.56, 0.4, 37.82], [0.71, 0.52, 37.74], [3.3, 1.92, 37.01], [5.16, 2.04, 36.93], [5.19, 5.47, 36.86], [3.03, 5.55, 36.82], [0.43, 1.98, 35.06], [2.59, 2.06, 35.02], [2.56, 5.48, 34.95], [0.71, 5.6, 34.87], [3.3, 0.27, 34.14], [5.16, 0.39, 34.06], [5.19, 3.81, 33.99], [3.03, 3.89, 33.95], [0.44, 0.35, 32.19], [2.61, 0.4, 32.11], [2.57, 3.83, 32.1], [0.71, 3.97, 32.01], [3.3, 5.32, 31.25], [5.15, 5.5, 31.23], [0.03, 2.19, 31.13], [3.06, 2.26, 31.07], [0.43, 5.48, 29.41], [2.6, 5.27, 29.23], [2.63, 2.16, 29.2], [0.77, 2.35, 29.12], [3.48, 3.56, 28.19], [0.12, 3.95, 28.3], [5.14, 0.56, 28.34], [2.98, 0.46, 28.38]], "relaxed_positions_A": [[4.85, 0.86, 7.34], [5.08, 5.8, 8.29], [4.02, 3.84, 8.27], [1.3, 4.19, 8.48], [0.15, 2.32, 8.67], [1.01, 0.34, 9.33], [3.56, 6.02, 9.52], [2.81, 4.04, 9.96], [3.92, 2.04, 10.17], [1.41, 2.52, 10.5], [2.45, 0.57, 10.71], [1.79, 5.34, 11.24], [4.36, 4.21, 11.43], [5.02, 2.32, 12.1], [3.99, 0.32, 12.25], [1.32, 0.79, 12.5], [0.27, 5.52, 12.6], [0.92, 3.59, 13.27], [3.5, 2.49, 13.46], [2.85, 0.53, 14.08], [3.89, 5.29, 14.22], [1.4, 5.77, 14.48], [2.43, 3.79, 14.63], [1.78, 1.84, 15.24], [4.37, 0.73, 15.43], [5.01, 5.52, 16.07], [3.96, 3.54, 16.21], [1.31, 4.02, 16.46], [0.26, 2.03, 16.6], [0.9, 0.09, 17.24], [3.49, 5.72, 17.43], [2.84, 3.77, 18.04], [3.88, 1.78, 18.19], [1.38, 2.27, 18.45], [2.42, 0.28, 18.59], [1.77, 5.07, 19.21], [4.35, 3.96, 19.4], [5.0, 2.02, 20.04], [3.95, 0.03, 20.18], [1.3, 0.51, 20.42], [0.25, 5.27, 20.56], [0.89, 3.32, 21.21], [3.48, 2.21, 21.4], [2.81, 0.26, 22.02], [3.87, 5.03, 22.17], [1.35, 5.51, 22.42], [2.41, 3.52, 22.57], [1.7, 1.57, 23.12], [4.19, 0.42, 23.52], [4.99, 5.24, 24.04], [3.9, 3.34, 24.17], [1.28, 3.75, 24.37], [0.21, 1.8, 24.53], [0.96, 6.57, 25.08], [3.65, 5.37, 25.71], [2.71, 3.51, 26.12], [3.93, 1.64, 26.08], [1.37, 1.94, 26.3], [2.56, 0.21, 26.29], [1.19, 4.59, 26.99], [0.45, 1.87, 46.37], [2.5, 1.95, 46.38], [2.44, 5.37, 46.08], [0.72, 5.53, 46.41], [3.32, 0.16, 45.64], [-0.0, 0.26, 45.57], [0.02, 3.76, 45.58], [3.06, 3.78, 45.41], [0.42, 0.21, 43.64], [2.58, 0.32, 43.58], [2.54, 3.72, 43.53], [0.69, 3.87, 43.51], [3.29, 5.25, 42.75], [5.15, 5.36, 42.67], [0.0, 2.07, 42.63], [3.03, 2.15, 42.56], [0.41, 5.32, 40.8], [2.57, 5.4, 40.76], [2.55, 2.08, 40.69], [0.69, 2.2, 40.61], [3.28, 3.61, 39.88], [5.14, 3.73, 39.8], [5.17, 0.41, 39.73], [3.01, 0.49, 39.69], [0.41, 3.66, 37.93], [2.57, 3.74, 37.89], [2.54, 0.43, 37.82], [0.69, 0.55, 37.74], [3.28, 1.95, 37.01], [5.14, 2.07, 36.93], [5.17, 5.49, 36.86], [3.01, 5.57, 36.82], [0.41, 2.01, 35.05], [2.57, 2.09, 35.01], [2.55, 5.51, 34.95], [0.69, 5.63, 34.87], [3.28, 0.3, 34.13], [5.14, 0.42, 34.05], [5.17, 3.84, 33.98], [3.01, 3.92, 33.94], [0.42, 0.38, 32.19], [2.59, 0.42, 32.11], [2.55, 3.86, 32.09], [0.7, 4.0, 32.0], [3.28, 5.34, 31.24], [5.14, 5.53, 31.21], [0.01, 2.22, 31.11], [3.04, 2.29, 31.07], [0.41, 5.53, 29.39], [2.59, 5.3, 29.22], [2.62, 2.18, 29.19], [0.76, 2.39, 29.1], [3.46, 3.58, 28.18], [0.11, 3.98, 28.29], [5.14, 0.62, 28.28], [2.97, 0.48, 28.36]], "largest_force_eV_per_A": 0.073}, "notes_on_the_results": {"warnings": ["HfZrO₄'s bare levels, and so the dipole, are those of its partly filled plane, and may be far from a real surface's. So may the line-up, where the crystals hardly bond.", "The crystals have begun to react or mix, and the values include that. These atoms have lost at least half of their shortest bonds to their own crystal, and are bonded to the other: 1 O of HfZrO₄ (from Hf to Al)."]}, "run_times": ["structure search with the learned potential PET-MAD and D3 (116 atoms): 366 s on 16 vCPUs (AMD EPYC).", "r²SCAN+rVV10 potentials and edges of a bulk crystal in our DFT code, 2 runs (8 to 12 atoms): 5 to 6 s each on 16 vCPUs (AMD EPYC).", "HSE06 band edges of a bulk crystal in our DFT code, 2 runs (8 to 12 atoms): 9 s each on 16 vCPUs (AMD EPYC).", "r²SCAN+rVV10 relaxation of a slab in our DFT code, 5 runs (56 to 116 atoms): 97 to 754 s each on 16 vCPUs (AMD EPYC, Intel Xeon).", "r²SCAN+rVV10 single point of a slab in our DFT code, 5 runs (56 to 116 atoms): 52 to 423 s each on 16 vCPUs (Intel Xeon)."]}